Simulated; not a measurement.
{"material": "Pnma LaYO₃(100) on P4₂/mnm MnF₂(100)", "family": "junctions of semiconductors and insulators", "design": {"substrate": "MnF2", "film": "LaYO3", "fit": 1}, "method": "One abrupt interface between two stoichiometric slabs in vacuum, at 0 K, with the film strained to the substrate. Indices are on the axes of each space group's standard setting. Each crystal was relaxed beforehand in r²SCAN+rVV10 in VASP. The learned potential PET-MAD ranked its faces and endings, and with D3 chose the arrangement, and but for magnetic metals and some other magnets set the film's thinning and inner displacements and each slab's far face, which DFT holds as they are. r²SCAN+rVV10 in our DFT code (PAW, 480 eV, dipole correction) relaxed up to 6 Å on each side of the interface, and the same atoms of each slab alone, for up to three pairs of endings. The values are those of the pair with the highest work of separation less the cost of its two cuts, which is the potential's less what the bare slabs gain in DFT. Band edges are those of the unstrained bulk crystals in HSE06, plus any spin–orbit shift from r²SCAN in VASP, lined up by the atoms' potentials in each slab's middle, and followed to the interface along any field there.", "check_against_measurements": {"summary": "The valence offsets were compared with published measurements on 103 pairs, whatever face was measured, and the conduction offsets on 40, many of them derived from measured gaps. They were 0.91 and 0.93 eV off (root mean square). Half of the valence offsets were within 0.38 eV, but 19 missed by over 1 eV, and the worst by 3.9 eV. Sorted afterwards, those with a face that is said to be made neutral by a partly filled plane, or with a warning of a field, did no better than predicting no change, and those with a gap of over 6 eV were about 1.2 eV off. The work and the dipole are unchecked. About a fifth of the library was added after this comparison: most of its magnets, ordered alloys and semimetals, every crystal of over 24 atoms, and those with Pr, Nd or a noble gas.", "properties": {"valence offset": {"bar": "missed, with a mean error in a change of 0.92 eV, against a bar of 0.35 and 1.76 for predicting no change", "least_change_taken_as_resolved": "0.95 eV"}, "conduction offset": {"bar": "missed, with a mean error in a change of 0.70 eV, against a bar of 0.35 and 1.42 for predicting no change", "least_change_taken_as_resolved": "0.95 eV"}}}, "warnings": ["HSE06 can miss a magnet's gap by over 1 eV. It makes those of iron(III)'s and chromium(III)'s oxides too wide, and those of manganese(II)'s compounds too narrow.", "Nothing tests how far the two crystals would react in time, or whether this interface could be grown. Other faces, endings or oxygen contents can give very different values."], "caution": "Some of these results are doubtful; see the notes after them.", "substrate": {"formula": "MnF2", "space_group": "P4_2/mnm", "lattice_lengths_A": [4.835, 4.835, 3.29], "face": "(100)", "cells_in_the_ending": 1, "outer_planes_before_relaxing": "F, Mn at 0.9 Å, F at 1.9 Å, F at 2.4 Å", "on_the_relaxed_bare_face": "each element's outermost atom lies at a depth of 0.0 Å for F and 0.9 Å for Mn", "space_group_note": "The group is that without the spins. The cell was relaxed in a magnetic order of lower symmetry.", "hse06_gap_eV": 4.82, "r2scan_rvv10_gap_without_spin_orbit_coupling_eV": 2.88, "spin_orbit_coupling_included": false, "bare_ionisation_energy_eV": 7.56, "bare_electron_affinity_eV": 2.74}, "film": {"formula": "LaYO3", "space_group": "Pnma", "lattice_lengths_A": [6.075, 8.487, 5.868], "face": "(100)", "cells_in_the_ending": 1, "outer_planes_before_relaxing": "O₂, LaO at 0.8 Å, Y₂ at 1.2 Å, LaO at 1.5 Å", "on_the_relaxed_bare_face": "each element's outermost atom lies at a depth of 0.0 Å for O, 0.6 Å for La and 0.9 Å for Y", "note": "The lattice lengths are the unstrained crystal's, and the bare levels the strained film's.", "hse06_gap_eV": 6.36, "r2scan_rvv10_gap_without_spin_orbit_coupling_eV": 4.99, "spin_orbit_coupling_included": true, "bare_ionisation_energy_eV": 6.68, "bare_electron_affinity_eV": 0.32}, "fit": "1 cell of LaYO₃(100) on 3 of MnF₂(100), with [001] along [01-1], in 47.7 Å² and 132 atoms; the film is strained by +0.4% and −4.6% in the plane and +1.7% along its normal", "values": {"valence_offset_eV": -1.07, "conduction_offset_eV": 0.47, "work_of_separation_J_per_m2": 1.39, "shortest_distance_across_A": 1.96, "interface_dipole_eV": -1.96, "alignment": "straddling (type I), with the lower conduction edge in MnF₂ and the higher valence edge in MnF₂"}, "standard_errors": {}, "definitions": {"valence_offset_eV": "The film's valence edge less the substrate's.", "conduction_offset_eV": "The film's conduction edge less the substrate's.", "work_of_separation_J_per_m2": "The energy to part the interface into two relaxed slabs, with the film still strained.", "shortest_distance_across_A": "The shortest distance between an atom of the substrate and one of the film.", "interface_dipole_eV": "How far joining raises the film's levels against the substrate's, from where a common vacuum level puts them."}, "search": ["the learned potential PET-MAD, with D3's dispersion, relaxed 32 placings, and has a work of separation of 1.64 J/m² for this one", "MnF₂ ends, before relaxing and in one cell of its face, in F, Mn at 0.9 Å, F at 1.9 Å, F at 2.4 Å", "LaYO₃ ends, before relaxing and in one cell of its face, in O₂, LaO at 0.8 Å, Y₂ at 1.2 Å, LaO at 1.5 Å", "the potential has no spin, and was given Zn in place of Mn", "in the search, magnetic MnF₂ kept its bulk's structure throughout"], "other_endings": [], "bonding": "shortest distance across 1.96 Å (O–Mn, the film's atom first); contacts within 1.17 times their covalent radii and 0.7 Å of both atoms' shortest: O–Mn 6.3 per nm² at 1.96–2.13 Å, Y–F 4.2 per nm² at 2.25–2.31 Å, La–F 4.2 per nm² at 2.39–2.64 Å", "magnetism": ["bulk MnF₂ is antiferromagnetic, with 4.6 µB on Mn, which came lowest from 7 collinear starts in VASP's r²SCAN before it was relaxed, by 15 meV for each magnetic atom; longer and non-collinear orders weren't tried, and the real crystal's may differ", "in our DFT code's spheres, which differ from VASP's, its magnetic atoms nearest the interface have 4.0 to 4.2 µB on Mn, against 4.1 µB on Mn at the bare face; inside the slab they have 4.2 µB on Mn", "MnF₂'s cells are counted as magnetic ones, and its slab's moments needn't cancel", "with spins started as in the bulk, the joined cell has 0.0 µB, and its parts 0.0"], "moments_of_the_structures_atoms_bohr_magnetons": [-0.07, -4.18, -0.02, 0.02, 4.2, 0.03, -0.03, -4.2, -0.03, 0.03, 4.2, 0.03, -0.03, -4.2, -0.03, 0.03, 4.18, 0.03, -0.03, -4.17, -0.03, 0.04, 4.15, 0.06, -0.07, -4.18, -0.02, 0.02, 4.2, 0.03, -0.03, -4.2, -0.03, 0.03, 4.2, 0.03, -0.03, -4.2, -0.03, 0.03, 4.2, 0.03, -0.03, -4.22, -0.03, 0.04, 4.15, 0.06, -0.07, -4.18, -0.02, 0.02, 4.2, 0.03, -0.03, -4.2, -0.03, 0.03, 4.2, 0.03, -0.03, -4.2, -0.03, 0.03, 4.2, 0.03, -0.03, -4.19, -0.03, 0.04, 4.0, 0.05, -0.0, -0.0, 0.0, -0.0, 0.0, 0.0, -0.0, -0.0, 0.0, 0.0, -0.0, 0.0, -0.0, 0.0, 0.0, 0.0, -0.0, -0.0, -0.0, -0.0, -0.0, -0.0, -0.0, 0.0, 0.0, 0.0, 0.0, -0.0, 0.0, -0.0, 0.0, 0.0, 0.0, 0.0, 0.0, 0.0, 0.0, 0.0, 0.0, 0.0, 0.0, 0.0, 0.0, 0.0, 0.0, 0.0, 0.0, 0.0, 0.0, 0.0, 0.0, 0.0, 0.0, 0.01, 0.0, 0.01, 0.01, 0.03, 0.04, 0.04], "structure": {"cell_A": [[3.29, 4.835, 0.0], [-6.579, 4.835, 0.0], [0.0, 0.0, 50.4]], "symbols": "F Mn F F Mn F F Mn F F Mn F F Mn F F Mn F F Mn F F Mn F F Mn F F Mn F F Mn F F Mn F F Mn F F Mn F F Mn F F Mn F F Mn F F Mn F F Mn F F Mn F F Mn F F Mn F F Mn F F Mn F O O O La Y Y La O O O O O O La Y Y La O O O O O O La Y Y La O O O O O O La Y Y La O O O O O O La Y Y La O O O O O O La Y Y La O O O", "substrate_atoms": 72, "positions_from_the_learned_potential_A": [[-3.29, 6.31, 6.68], [-1.64, 7.25, 7.63], [-3.29, 8.2, 8.58], [-1.64, 5.78, 9.1], [-3.29, 9.67, 10.05], [-4.93, 3.89, 11.0], [-3.29, 6.31, 11.52], [-1.64, 7.25, 12.47], [-3.29, 8.2, 13.41], [-1.64, 5.78, 13.94], [-3.29, 9.67, 14.88], [-4.93, 3.89, 15.83], [-3.29, 6.31, 16.35], [-1.64, 7.25, 17.3], [-3.29, 8.2, 18.25], [-1.64, 5.78, 18.77], [0.0, 0.0, 19.72], [-4.93, 3.89, 20.67], [-3.29, 6.31, 21.19], [-1.64, 7.25, 22.14], [-3.29, 8.2, 23.08], [-1.64, 5.78, 23.61], [-3.29, 4.84, 24.55], [-4.93, 3.89, 25.5], [-0.0, 1.47, 6.68], [1.64, 2.42, 7.63], [0.0, 3.37, 8.58], [-4.93, 5.78, 9.1], [-0.0, 4.84, 10.05], [1.64, 3.89, 11.0], [-0.0, 1.47, 11.52], [1.64, 2.42, 12.47], [0.0, 3.37, 13.41], [-4.93, 5.78, 13.94], [-0.0, 4.84, 14.88], [1.64, 3.89, 15.83], [-0.0, 1.47, 16.35], [1.64, 2.42, 17.3], [0.0, 3.37, 18.25], [-4.93, 5.78, 18.77], [-0.0, 4.84, 19.72], [1.64, 3.89, 20.67], [0.0, 1.47, 21.19], [1.64, 2.42, 22.14], [-0.0, 3.37, 23.08], [-4.93, 5.78, 23.61], [0.0, 0.0, 24.55], [1.64, 3.89, 25.5], [0.0, 6.31, 6.68], [-1.64, 2.42, 7.63], [-3.29, 3.37, 8.58], [1.64, 5.78, 9.1], [-3.29, 4.84, 10.05], [-1.64, 3.89, 11.0], [0.0, 6.31, 11.52], [-1.64, 2.42, 12.47], [-3.29, 3.37, 13.41], [1.64, 5.78, 13.94], [-3.29, 4.84, 14.88], [-1.64, 3.89, 15.83], [0.0, 6.31, 16.35], [-1.64, 2.42, 17.3], [-3.29, 3.37, 18.25], [1.64, 5.78, 18.77], [-3.29, 4.84, 19.72], [-1.64, 3.89, 20.67], [0.0, 6.31, 21.19], [-1.64, 2.42, 22.14], [-3.29, 3.37, 23.08], [1.64, 5.78, 23.61], [-0.0, 4.84, 24.55], [-1.64, 3.89, 25.5], [-1.9, 1.77, 43.72], [-4.96, 4.04, 43.71], [-1.78, 5.41, 43.32], [0.28, 1.1, 43.11], [-2.84, 7.26, 42.81], [0.28, 4.96, 42.79], [-2.94, 3.59, 42.68], [2.29, 4.09, 42.6], [-0.23, 3.03, 41.67], [-4.44, 6.14, 41.63], [0.44, 5.97, 40.92], [-2.02, 7.79, 40.9], [-2.54, 4.23, 40.23], [1.88, 3.46, 40.15], [-4.63, 4.79, 39.8], [-1.36, 2.39, 39.81], [-1.35, 6.07, 39.4], [-0.17, 0.53, 39.44], [0.11, 3.52, 38.57], [-4.05, 6.6, 38.61], [0.87, 6.6, 37.87], [-1.53, 8.36, 37.89], [-1.82, 5.34, 37.08], [0.31, 1.23, 37.03], [-3.01, 7.19, 36.69], [0.28, 4.78, 36.69], [-3.03, 3.48, 36.36], [2.39, 4.21, 36.3], [-0.32, 2.96, 35.52], [-4.49, 6.04, 35.48], [0.45, 6.03, 34.81], [-1.96, 7.79, 34.77], [-2.55, 4.21, 33.99], [1.9, 3.49, 33.94], [-4.65, 4.78, 33.6], [-1.36, 2.36, 33.6], [-1.34, 6.07, 33.26], [-0.18, 0.51, 33.21], [0.11, 3.52, 32.39], [-4.05, 6.6, 32.43], [0.87, 6.6, 31.69], [-1.53, 8.36, 31.71], [-1.8, 5.39, 30.88], [0.25, 1.3, 30.77], [-3.03, 7.23, 30.56], [0.3, 4.79, 30.47], [-3.02, 3.48, 30.18], [2.41, 4.26, 30.11], [-0.19, 3.06, 29.08], [-4.5, 6.04, 29.34], [0.48, 6.21, 28.82], [-2.23, 7.87, 28.55], [-2.73, 4.02, 27.94], [2.05, 3.37, 27.69], [-4.73, 4.85, 27.49], [-1.61, 2.23, 27.18], [-1.52, 5.95, 27.35], [-0.16, 0.62, 26.88], [0.19, 6.09, 25.99], [-3.6, 6.32, 26.35]], "relaxed_positions_A": [[-3.29, 6.31, 6.68], [-1.64, 7.25, 7.63], [-3.29, 8.2, 8.58], [-1.64, 5.78, 9.1], [-3.29, 9.67, 10.05], [-4.93, 3.89, 11.0], [-3.29, 6.31, 11.52], [-1.64, 7.25, 12.47], [-3.29, 8.2, 13.41], [-1.64, 5.78, 13.94], [-3.29, 9.67, 14.88], [-4.93, 3.89, 15.83], [-3.29, 6.31, 16.35], [-1.64, 7.25, 17.3], [-3.29, 8.2, 18.25], [-1.64, 5.78, 18.77], [0.0, 0.0, 19.72], [-4.94, 3.91, 20.7], [-3.28, 6.3, 21.21], [-1.64, 7.31, 22.18], [-3.34, 8.09, 23.18], [-1.71, 5.8, 23.6], [-3.37, 5.01, 24.53], [-4.83, 3.62, 25.44], [0.0, 1.47, 6.68], [1.64, 2.42, 7.63], [0.0, 3.37, 8.58], [-4.93, 5.78, 9.1], [0.0, 4.84, 10.05], [1.64, 3.89, 11.0], [0.0, 1.47, 11.52], [1.64, 2.42, 12.47], [0.0, 3.37, 13.41], [-4.93, 5.78, 13.94], [0.0, 4.84, 14.88], [1.64, 3.89, 15.83], [0.0, 1.47, 16.35], [1.64, 2.42, 17.3], [0.0, 3.37, 18.25], [-4.93, 5.78, 18.77], [0.0, 4.84, 19.72], [1.66, 3.88, 20.66], [-0.01, 1.5, 21.13], [1.62, 2.37, 22.13], [-0.01, 3.47, 22.91], [-5.11, 5.69, 23.62], [-0.07, -0.19, 24.7], [1.41, 3.5, 25.33], [0.0, 6.31, 6.68], [-1.64, 2.42, 7.63], [-3.29, 3.37, 8.58], [1.64, 5.78, 9.1], [-3.29, 4.84, 10.05], [-1.64, 3.89, 11.0], [0.0, 6.31, 11.52], [-1.64, 2.42, 12.47], [-3.29, 3.37, 13.41], [1.64, 5.78, 13.94], [-3.29, 4.84, 14.88], [-1.64, 3.89, 15.83], [0.0, 6.31, 16.35], [-1.64, 2.42, 17.3], [-3.29, 3.37, 18.25], [1.64, 5.78, 18.77], [-3.29, 4.84, 19.72], [-1.66, 3.86, 20.63], [-0.02, 6.27, 21.26], [-1.65, 2.43, 22.13], [-3.26, 3.44, 23.11], [1.88, 5.75, 23.54], [0.09, 4.93, 24.34], [-1.45, 3.85, 25.52], [-1.89, 1.64, 43.64], [-4.95, 3.91, 43.63], [-1.77, 5.28, 43.24], [0.29, 0.96, 43.03], [-2.83, 7.12, 42.73], [0.29, 4.83, 42.71], [-2.93, 3.46, 42.6], [2.3, 3.95, 42.52], [-0.22, 2.9, 41.59], [-4.43, 6.0, 41.55], [0.45, 5.84, 40.84], [-2.01, 7.65, 40.82], [-2.53, 4.09, 40.15], [1.89, 3.33, 40.07], [-4.62, 4.66, 39.72], [-1.35, 2.25, 39.73], [-1.34, 5.93, 39.32], [-0.16, 0.4, 39.36], [0.12, 3.38, 38.5], [-4.04, 6.47, 38.53], [0.88, 6.47, 37.79], [-1.52, 8.23, 37.82], [-1.81, 5.21, 37.0], [0.32, 1.1, 36.95], [-3.0, 7.06, 36.61], [0.29, 4.64, 36.61], [-3.02, 3.35, 36.28], [2.4, 4.08, 36.22], [-0.31, 2.82, 35.44], [-4.48, 5.9, 35.41], [0.46, 5.9, 34.73], [-1.95, 7.66, 34.69], [-2.54, 4.08, 33.91], [1.91, 3.35, 33.86], [-4.64, 4.64, 33.52], [-1.35, 2.23, 33.53], [-1.33, 5.94, 33.18], [-0.17, 0.38, 33.13], [0.12, 3.38, 32.32], [-4.04, 6.47, 32.35], [0.88, 6.47, 31.61], [-1.52, 8.23, 31.64], [-1.77, 5.27, 30.75], [0.27, 1.16, 30.72], [-3.01, 7.1, 30.48], [0.33, 4.66, 30.39], [-3.01, 3.35, 30.11], [2.43, 4.13, 30.03], [-0.12, 2.96, 28.94], [-4.5, 5.91, 29.26], [0.56, 6.08, 28.73], [-2.19, 7.73, 28.48], [-2.7, 3.91, 27.87], [2.02, 3.23, 27.62], [-4.7, 4.68, 27.42], [-1.52, 2.16, 27.1], [-1.44, 5.83, 27.27], [-0.17, 0.38, 26.76], [0.3, 6.07, 25.91], [-3.6, 6.19, 26.28]], "largest_force_eV_per_A": 0.058}, "notes_on_the_results": {"warnings": ["The joined cell has rearranged, moving an atom of O in LaYO₃ by 2.7 Å, and another search could end elsewhere."]}, "run_times": ["structure search with the learned potential PET-MAD and D3 (132 atoms): 241 s on 16 vCPUs (AMD EPYC).", "r²SCAN+rVV10 potentials and edges of a bulk crystal in our DFT code, 2 runs (6 to 20 atoms): 6 to 8 s each on 16 vCPUs (AMD EPYC).", "HSE06 band edges of a bulk crystal in our DFT code (6 atoms): 20 s on 16 vCPUs (Intel Xeon).", "HSE06 band edges of a bulk crystal in our DFT code (20 atoms): 29 s on 60 vCPUs (AMD EPYC).", "r²SCAN+rVV10 relaxation of a slab in our DFT code, 3 runs (60 to 132 atoms): 44 to 3,821 s each on 16 vCPUs (AMD EPYC, Intel Xeon).", "r²SCAN+rVV10 single point of a slab in our DFT code (132 atoms): 225 s on 60 vCPUs (Intel Xeon).", "r²SCAN+rVV10 single point of a slab in our DFT code, 2 runs (60 to 72 atoms): 37 to 96 s each on 16 vCPUs (AMD EPYC, Intel Xeon)."]}